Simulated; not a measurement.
{"capacitor": "A film of polar (Pca2₁) ZrO₂ (111), 6 cation planes thick, at the polar bulk's lattice, between Ru(0001) electrodes, polarised upwards, with one O vacancy just under cation plane 2 (by its place in the cubic fluorite), on a site that is fourfold in the bulk", "model": "It's a periodic stack at 0 K, which starts as one domain with abrupt, coherent interfaces, though the search may move their outermost anions. One slab of the electrode joins the film's top to the next image's bottom, which shorts the capacitor. The cell's area is 45.7 Å², each plane has 4 of the film's cations, and the electrodes are strained onto it. Unless a change is named, the film starts stoichiometric, with each face ending in a whole plane of O, one for each outermost cation. Its polar axis is at about 55° to its normal. Polarisation is counted from the cubic fluorite's, with every O kept between its two planes of cations.", "method": "Plane-wave PAW DFT in VASP 6.6.1 at 520 eV, with 4 irreducible k-points, Gaussian smearing of 0.15 eV and no spin. For each face the learned potential PET-MAD proposed structures, from a basin-hopping search of the registry and the outermost atoms' places, at one orientation of the electrode. Where it found several low ones, they were ranked by three DFT steps each, in a film of 4 cation planes whose middle was held as in the bulk. The whole stack's atoms and its third cell vector were then relaxed in r²SCAN+rVV10, with PET-MAD proposing the steps. Every other method is a single point on that structure. In that relaxed stack PET-MAD tried 2 anions to take. After three DFT steps its best starts had 0.00 eV, 0.67 eV and 0.98 eV (from the unrelaxed site) over the one that was relaxed in r²SCAN+rVV10, as a neutral cell. The defect repeats every 46 Å² (2.2×10¹⁴ cm⁻²), with its nearest image 7.2 Å away. A defect can trade electrons with the electrodes, and a charged one is then a sheet of charge, which can cost more than a dilute one would. The O goes to O₂ at 0 K, with no zero-point energy or correction of the molecule's binding. Where atoms took each other's sites, the defect is given where it ended. The emptied site is carried with the cation planes beside it. The bands' shifts are those of the electrostatic potential at the cations. A barrier is the distance from the Fermi level to the film's band edge, extrapolated to its outermost cations along the straight line of the electrostatic potential at its middle's atoms, whose slope is the field. In a polar (001) fluorite that line is fitted with a tail from each face, which falls to 31% a plane, so its field is the one that the middle would have without the faces' distortions. r²SCAN+rVV10's edges are those of a crystal that repeats the film's middle, on a Γ-centred mesh and without spin–orbit coupling. A layer's offset is null where it lacks a fifth or more of the bulk's anions.", "known_errors": "These energies have no measured values to be checked against. Faces of nearly the same energy can have very different barriers, and the search can miss a lower one. Between HfO₂, Hf₀.₅Zr₀.₅O₂ and ZrO₂ on one electrode, beyond the usual shift between those films, 30% of the barriers differed by over 0.25 eV (14% of their mean), and the worst by 2.5 eV, which can reverse the change on switching. So such a difference may come from the face that was found, and not from the film or electrode.", "numerical_checks": "The relaxation took 6 DFT points, and left a largest force of 0.020 eV/Å. A single point with spin kept some moments, but changed the energy by under 0.005 eV a cell, which is too little to tell whether the stack is magnetic.", "doubts": ["Some of these results are doubtful; see the notes after them."], "the_film's_bulk": {"lattice": "stress-free", "atoms_in_its_cell": 12, "that_cell's_r²SCAN+rVV10_edges_A": [5.269, 5.059, 5.081], "angles_deg": [90.0, 90.0, 90.0], "gaps_eV": {"r²SCAN+rVV10": 4.39, "PBEsol": 3.83, "LDA": 3.79, "RPBE": 3.93, "TASK": 5.1, "HSE06": 5.53}, "the_polar_phase's_r²SCAN+rVV10_polarisation_across_the_film_uC_per_cm2": 31.7, "its_PBEsol_optical_permittivity": 5.53}, "the_electrodes": {"crystal": "hcp Ru", "face": "Ru(0001)", "r²SCAN+rVV10_bulk_a_b_c_A": [2.699, 2.699, 4.255], "principal_strains_to_fit_the_film_percent": [3.1, 0.4], "atomic_planes": 6, "atoms_in_its_first_plane": {"Ru": 7}}, "energy_to_make_it_eV": {"r²SCAN+rVV10": 5.45, "PBEsol": 5.03, "LDA": 5.44, "RPBE": 4.56, "the_methods_agree_in_sign": "yes", "PBEsol_on_a_finer_k-mesh": 4.99}, "without_the_defect": {"outcome": "It stays polar, with 112% of the bulk's polarisation across its middle.", "r²SCAN+rVV10_barriers_at_the_bottom_and_top_eV": {"for_electrons": [1.63, 1.86], "for_holes": [2.75, 2.52]}, "r²SCAN+rVV10_upward_field_MV_per_cm": 1.5}, "r²SCAN+rVV10_surroundings": {"the_emptied_site": {"height_above_the_bottom_cation_plane_A": 2.33, "its_nearest_atoms_before_A": "Zr 2.13; Zr 2.13; Zr 2.24; Zr 2.26; O 2.54; O 2.57; O 2.59; O 2.67", "and_after_A": "O 1.78; O 2.10; O 2.26; Zr 2.27; O 2.29; Zr 2.29; Zr 2.33; O 2.34"}, "electrons_that_the_electrode's_own_atoms_gain_at_the_bottom_and_top_by_Bader": [1.0, -0.07], "cation_planes_from_the_bottom": {"height_A": [0.0, 2.98, 5.93, 8.91, 11.88, 14.83], "cations'_offset_above_their_layer's_anions_A": [-0.23, 0.03, 0.1, 0.14, 0.15, 0.2], "that_offset_in_the_bulk_A": [0.17, 0.17, 0.17, 0.17, 0.17, 0.17], "states_at_the_Fermi_level_per_eV_and_cation": [0.12, 0.0056, 0.00024, 0.00031, 0.0055, 0.11], "cations'_mean_Bader_charge_e": [2.51, 2.67, 2.69, 2.68, 2.68, 2.53], "that_offset_without_the_defect_A": [0.17, 0.19, 0.18, 0.19, 0.18, 0.23], "the_defect's_shift_of_the_bands_against_the_Fermi_level_eV": [-0.04, -0.02, 0.0, 0.15, 0.1, 0.02]}}, "r²SCAN+rVV10_structure": {"formula": "O47Zr24Ru42", "cell_A": [[-3.504, 6.256, 0.0], [-7.305, 0.0, 0.0], [1.611, 1.269, 30.828]], "only_these_atoms_are_printed": "those within 4.5 Å of the defect", "the_emptied_site_x_y_z_A": [-8.97, 3.24, 2.33], "atoms_x_y_z_A": "O -3.34 4.18 -0.76; O -7.84 4.96 -0.74; O -1.29 1.10 -0.67; Zr -8.78 3.21 -0.16; Zr -3.24 0.26 0.01; Zr -5.05 3.05 0.08; Zr -10.48 6.07 0.08; O -5.27 0.99 0.35; O -5.25 5.14 0.60; O -3.12 2.26 0.86; O -7.12 2.79 0.94; O -9.28 4.65 1.29; O -7.38 0.23 2.13; O -3.35 0.11 2.26; O -5.07 3.32 2.35; Zr -5.15 5.31 2.87; Zr -6.98 2.21 2.95; Zr -3.50 2.12 3.05; Zr -8.82 5.40 3.08; O -5.33 1.14 3.49; O -7.29 4.15 3.53; O -1.56 1.63 3.66; O -3.17 4.33 3.76; O -3.68 2.16 5.09; O -6.82 2.28 5.23; O -8.55 5.60 5.26; Zr -7.03 4.29 5.87; Zr -3.40 4.27 5.90; Zr -1.58 1.25 5.92; O -8.96 3.27 6.08"}, "notes_on_the_results": {"doubts": ["The polar offset reversed at cation plane 1, so the energy includes that change in the film itself.", "Atoms near the defect ended up to 1.2 Å from their sites, so the energy includes their moving, and it may be spread over several sites."]}, "run_times": ["r²SCAN+rVV10 relaxation of the film's bulk crystal in VASP (12 atoms): 715 s on 32 vCPUs (AMD EPYC).", "r²SCAN+rVV10, PBEsol, LDA, RPBE, TASK band edges of the film's bulk crystal in VASP (12 atoms): 106 s on 32 vCPUs (AMD EPYC).", "HSE06 band edges of the film's bulk crystal in VASP (12 atoms): 2,530 s on 32 vCPUs (AMD EPYC).", "r²SCAN+rVV10 Berry phases and PBEsol optical permittivity of the film's bulk crystal in VASP (12 atoms): 964 s on 32 vCPUs (AMD EPYC).", "r²SCAN+rVV10 relaxation of an electrode's bulk crystal in VASP (2 atoms): 217 s on 16 vCPUs (AMD EPYC).", "r²SCAN+rVV10 relaxation and single points of a molecule in VASP (2 atoms): 313 s on 16 vCPUs (AMD EPYC).", "search for an interface's structure with the learned potential PET-MAD, 2 runs (78 atoms): 400 to 442 s each on 32 vCPUs (AMD EPYC).", "first relaxation of a capacitor with the learned potential PET-MAD, 5 runs (90 to 114 atoms): 13 to 20 s each on 8 vCPUs (AMD EPYC, Intel Xeon).", "r²SCAN+rVV10 relaxation of a capacitor in VASP, with steps from PET-MAD, 9 runs (90 to 114 atoms): 1,387 to 3,610 s each on 32 vCPUs (AMD EPYC, Intel Xeon).", "search for a defect's site with the learned potential PET-MAD (114 atoms): 190 s on 32 vCPUs (AMD EPYC).", "r²SCAN+rVV10 single point of a capacitor in VASP, with Bader charges by critic2, 2 runs (113 to 114 atoms): 679 to 1,232 s each on 32 vCPUs (AMD EPYC, Intel Xeon).", "PBEsol, LDA, RPBE single points of a capacitor in VASP, 2 runs (113 to 114 atoms): 736 to 1,164 s each on 32 vCPUs (AMD EPYC).", "PBEsol single point of a capacitor in VASP, 2 runs (113 to 114 atoms): 878 to 1,140 s each on 32 vCPUs (AMD EPYC).", "r²SCAN+rVV10 single point of a capacitor with spin in VASP, 2 runs (113 to 114 atoms): 1,905 to 2,338 s each on 32 vCPUs (AMD EPYC).", "TASK single point of a capacitor in VASP (114 atoms): 1,017 s on 32 vCPUs (AMD EPYC).", "r²SCAN+rVV10 band edges and Berry phase of a crystal that repeats the film's middle in VASP (12 atoms): 120 s on 32 vCPUs (AMD EPYC)."]}